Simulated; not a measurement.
{"formula": "Ba3LaIrO6", "space_group": "R-3c", "property": "Bader charges", "method": {"name": "r²SCAN, with Bader's analysis of the density", "program": "our DFT code", "known_error": "In our tests on over 100 crystals, our DFT code's and VASP's mean charges of an element differed by 0.01 e in the median, and by about 0.3 e at most, in perchlorates, where our DFT code's match a calculation with all the electrons."}, "notes": ["A Bader charge is not an oxidation state: in a salt it's usually smaller, and in an alloy it also counts how the atoms share the space.", "Our own script averages the atoms' charges, and gives any maximum of the density on a bond between two like atoms of a non-metal or metalloid to those atoms.", "The values leave out spin–orbit coupling.", "The remaining notes are on the crystal's structure and ground state.", "In our tests on compounds of Rh, Ir, Pd, Pt or Au with oxygen or a halogen, the gap in r²SCAN was typically 30 to 50% narrower than HSE06's, which may itself be too wide.", "With spin–orbit coupling a gap in r²SCAN is usually too narrow, so it needn't be nearer the real one than the gap without."], "structure": {"cell": {"a": 10.362, "c": 11.957}, "sites": [["Ba", "18e", 0.3686, 0, 0.25], ["La", "6a", 0, 0, 0.25], ["Ir", "6b", 0, 0, 0], ["O", "36f", 0.0203, 0.174, 0.3932]], "relaxed_in": "r²SCAN", "starting_structure": "a guess, made by putting other elements into another crystal's structure, and relaxing or resizing it with learned potentials"}, "values": {"mean_charges_e": {"Ba": 1.53, "La": 1.96, "Ir": 1.24, "O": -1.3}, "mean_basin_volumes_Å3": {"Ba": 23.2, "La": 19.1, "Ir": 13.3, "O": 13.8}}, "ground_state": {"method": "r²SCAN", "program": "our DFT code", "energy_above_hull_meV_per_atom": 0, "magnetic_order": "none"}, "run_times": {"this_property": ["Our DFT code, r²SCAN single point with Bader charges (22 atoms, 112 k-points): 30 s on 4 vCPUs (AMD EPYC)."]}}